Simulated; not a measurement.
{"subject": "a clean grain boundary", "material": "WSi2 (C11b)", "boundary": "(323) twin boundary", "method": "Plane-wave PAW DFT in our DFT code, at 0 K, without vibrations or spin–orbit coupling. The cell is a periodic bicrystal of 90 atoms, with two equivalent boundaries about 13 Å apart. r²SCAN relaxed its atoms (to 0.01 eV/Å, from a shaken start in place of the program's test for saddles) and its third vector, with the other two held at r²SCAN's bulk lattice. The boundary's energy is the bicrystal's excess over the perfect crystal, on the same k-points in the plane. The work of separation is the energy to part one boundary into two faces in the same repeat, so it has no plastic work and no larger reconstruction. The faces are as the cut leaves them, and may keep part of the boundary. r²SCAN relaxed the faces on a coarser mesh, and their energy is on the bicrystal's. The values in PBEsol and RPBE are single points on r²SCAN's structures, scaled evenly to each method's own bulk volume. The bicrystal's mesh has 70 k-points, a Gaussian smearing of 0.15 eV is extrapolated to none, and the smooth cutoff's middle is 450 eV in r²SCAN, 450 eV in PBEsol and 450 eV in RPBE. The search for lower electronic states was on for these energies.", "search": "Potentials only proposed the structures. 358 trials, many with annealing, varied the grains' slide and the boundary's number of atoms, in repeats of up to 2 coincidence cells, at the crystal's own composition. Most ran on the learned potential NEP89, and the learned potential PET-MAD ranked the best. The first two searches, which were independent, ended on the same energy. r²SCAN relaxed 4 candidates, and this is the lowest that ended soundly, or the simplest within 0.003 J/m² plus 0.7% of it. The cut is the weakest that the potential found among 73 flat and wavy ones.", "lab_check": "Our energies of conducting compounds' boundaries have no lab check, as we found no usable measurement.", "our_tests": "These are of samples from all our crystals. Of 62 boundaries searched again, about three times as long and from other seeds, 4 fell by 3 to 5% in energy and no other by over 1%. In 30, grains 1.7 times as thick changed the energy by 1.3% on average (at most 6.5%), and the excess volume by 0.03 Å (10% of its mean). Relaxing 13 again, with no symmetry and the program's own tolerances and test for saddles, left 12 within 0.5%, while one grain of the other transformed. On six, VASP's r²SCAN was within 3% of our DFT code's in the work of separation, and in the energy within 4%, or 0.003 J/m² for a twin of 0.02.", "doubts": ["Its work of separation is an upper bound, as a larger repeat or a further search may find a weaker cut."], "geometry": {"relation": "The upper grain is the lower one turned by 180° about the boundary's normal.", "disorientation_deg": 44, "lower_grain's_directions": {"x": "[10-1]"}, "r²SCAN_lattice_constants_A": [3.212, 3.212, 7.804], "in_series": ["twins by 180° about the boundary's normal"]}, "boundary_energy_J_m2": {"r²SCAN": 1.658, "PBEsol": 1.615, "RPBE": 1.453}, "work_of_separation_J_m2": {"r²SCAN": 3.55, "PBEsol": 3.9, "RPBE": 3.05}, "agreement": "The methods agree on the sign of the boundary's energy, and span 12% of r²SCAN's value. The methods agree on the sign of the work of separation, and span 24% of r²SCAN's value.", "r²SCAN_form": {"about": "A bond joins unlike atoms within 3.27 Å, so any between like atoms go uncounted. An atom is disturbed if its nearest shells, of twelve or more atoms, lie, as a root mean square, over a tenth of the shortest bond from their places in either grain. A hole's radius is the distance from its middle to the nearest nucleus. Counts are for one boundary.", "excess_volume_A3_per_A2": 0.19, "repeat_in_coincidence_cells": 1, "repeat's_area_A2": 47.8, "the_boundary's_plane_is": "no mirror or glide plane", "disturbed_atoms_per_nm2": 37.7, "net_bonds_missing_per_nm2": 12.6, "bonds_cut_in_separation_per_nm2": 16.8, "shortest_distances_A": {"bicrystal": {"Si–Si": 2.4, "Si–W": 2.47, "W–W": 2.73}, "bulk": {"Si–Si": 2.58, "Si–W": 2.61, "W–W": 3.21}}, "roomiest_hole's_radius_A": {"bicrystal": 2.08, "bulk": 1.74}}, "r²SCAN_sites": {"about": "The 12 most disturbed of the boundary's unlike sites, and then the bulk's.", "columns": ["element", "height_over_the_boundary_A", "in_each_repeat", "bonds", "shortest_bond_A", "mean_bond_A", "voronoi_volume_A3", "bader_charge_e"], "rows": [["Si", 0.51, 1, 4, 2.52, 2.55, 13.9, -0.01], ["Si", 0.47, 1, 4, 2.51, 2.55, 13.9, -0.13], ["W", 0.51, 1, 8, 2.47, 2.53, 13.5, 0.1], ["W", -0.61, 1, 8, 2.49, 2.62, 14.4, 0.22], ["Si", -0.64, 1, 4, 2.52, 2.6, 14.9, -0.09], ["Si", -1.56, 1, 5, 2.51, 2.58, 13.1, -0.05], ["Si", -0.63, 1, 4, 2.55, 2.64, 14.6, -0.07], ["W", 1.27, 1, 9, 2.52, 2.58, 13.9, 0.1], ["Si", 1.17, 1, 5, 2.47, 2.58, 13.9, -0.1], ["W", -1.58, 1, 10, 2.52, 2.58, 13.1, 0.07], ["Si", 1.22, 1, 4, 2.55, 2.59, 13.8, -0.02], ["Si", -1.57, 1, 5, 2.52, 2.58, 13.0, -0.1], ["W", "bulk", null, 10, 2.61, 2.61, 13.4, 0.1], ["Si", "bulk", null, 5, 2.61, 2.61, 13.4, -0.05]]}, "r²SCAN_other_forms": [{"repeat_in_coincidence_cells": 2, "boundary_energy_J_m2": 1.862, "excess_volume_A3_per_A2": 0.25}, {"repeat_in_coincidence_cells": 1, "boundary_energy_J_m2": 2.169, "excess_volume_A3_per_A2": 0.32}], "r²SCAN_structure": {"about": "The relaxed bicrystal, in Cartesian Å. One boundary lies at z = 12.83, and the other at about 0.", "cell": [[5.442, -5.659, 0.0], [2.997, 5.659, 0.0], [0.0, 0.0, 25.66]], "atoms": ["Si 2.63 -1.03 0.47", "W 0.86 0.84 0.51", "Si 4.56 -2.96 0.51", "Si 3.28 4.18 1.17", "Si 6.89 0.39 1.22", "W 5.10 2.24 1.27", "Si 2.70 1.74 2.03", "W 6.33 -2.01 2.03", "Si 4.53 -0.14 2.09", "W 2.13 -0.66 2.90", "Si 3.92 -2.54 2.93", "Si 5.73 -4.44 2.94", "Si 4.51 2.60 3.74", "Si 2.69 4.48 3.75", "W 6.33 0.71 3.77", "Si 5.74 -1.69 4.58", "W 2.10 2.09 4.58", "Si 3.90 0.20 4.60", "W 3.32 -2.20 5.45", "Si 1.52 -0.32 5.45", "Si 5.12 -4.09 5.46", "W 7.54 -0.84 6.28", "Si 5.74 1.05 6.28", "Si 3.90 2.93 6.28", "W 3.32 0.53 7.11", "Si 1.51 2.42 7.12", "Si 5.12 -1.36 7.13", "Si 2.74 -1.87 7.98", "W 4.54 -3.77 7.98", "Si 0.90 0.00 8.00", "Si 5.13 1.38 8.79", "W 3.31 3.27 8.79", "Si 6.95 -0.51 8.80", "Si 2.71 0.85 9.64", "W 4.53 -1.02 9.67", "Si 6.33 -2.92 9.69", "W 0.32 0.33 10.49", "Si 2.11 -1.55 10.51", "Si 3.97 -3.40 10.59", "W 4.49 1.66 11.25", "Si 2.75 3.54 11.26", "Si 6.34 -0.15 11.27", "Si 3.91 -0.70 12.19", "Si 2.06 1.21 12.20", "W 5.78 -2.56 12.22", "Si 5.81 1.03 13.30", "W 7.58 -0.84 13.34", "Si 3.88 2.96 13.34", "Si 5.15 -4.18 14.00", "Si 1.55 -0.39 14.05", "W 3.33 -2.24 14.10", "Si 5.74 -1.74 14.86", "W 2.11 2.01 14.86", "Si 3.90 0.14 14.92", "W 6.31 0.66 15.73", "Si 4.52 2.54 15.76", "Si 2.70 4.44 15.77", "Si 3.93 -2.60 16.57", "Si 5.75 -4.48 16.58", "W 2.11 -0.71 16.60", "Si 2.70 1.69 17.41", "W 6.34 -2.09 17.41", "Si 4.53 -0.20 17.43", "W 5.12 2.20 18.28", "Si 6.92 0.32 18.28", "Si 3.32 4.09 18.29", "W 0.90 0.84 19.11", "Si 2.70 -1.05 19.11", "Si 4.54 -2.93 19.11", "W 5.12 -0.53 19.94", "Si 6.92 -2.42 19.95", "Si 3.32 1.36 19.96", "Si 5.70 1.87 20.81", "W 3.90 3.77 20.81", "Si 7.54 0.00 20.83", "Si 3.31 -1.38 21.62", "W 5.12 -3.27 21.62", "Si 1.48 0.51 21.63", "Si 5.73 -0.85 22.47", "W 3.91 1.02 22.50", "Si 2.10 2.92 22.52", "W 8.12 -0.33 23.32", "Si 6.32 1.55 23.34", "Si 4.46 3.40 23.42", "W 3.95 -1.66 24.08", "Si 5.69 -3.54 24.09", "Si 2.09 0.15 24.10", "Si 4.53 0.70 25.02", "Si 6.38 -1.21 25.03", "W 2.66 2.56 25.05"]}, "run_times": ["search for the boundary's low forms, on the learned potential NEP89 (in LAMMPS) and the learned potential PET-MAD, 2 runs: 310 to 396 s each on 16 vCPUs (AMD EPYC).", "r²SCAN relaxation of the bulk, in our DFT code (3 atoms): 136 s on 16 vCPUs (AMD EPYC).", "r²SCAN relaxation of one form of the boundary, with single points of it and of the perfect crystal, in our DFT code, 3 runs (84 to 96 atoms): 319 to 474 s each on 16 vCPUs (AMD EPYC, Intel Xeon).", "r²SCAN relaxation of one form of the boundary, with single points of it and of the perfect crystal, in our DFT code (180 atoms): 463 s on 32 vCPUs (Intel Xeon).", "r²SCAN single points of the bicrystal and the perfect crystal, in our DFT code, 2 runs (90 to 96 atoms): 582 to 672 s each on 16 vCPUs (AMD EPYC).", "search for the weakest cut, on the learned potential PET-MAD (90 atoms): 101 s on 16 vCPUs (AMD EPYC).", "r²SCAN relaxation and single point of the cleaved cell, in our DFT code (90 atoms): 940 s on 32 vCPUs (Intel Xeon).", "PBEsol relaxation of the bulk, in our DFT code (3 atoms): 106 s on 16 vCPUs (AMD EPYC).", "PBEsol single points of the bicrystal and the perfect crystal, in our DFT code (90 atoms): 571 s on 16 vCPUs (Intel Xeon).", "PBEsol single point of the cleaved cell, in our DFT code (90 atoms): 235 s on 32 vCPUs (AMD EPYC).", "RPBE relaxation of the bulk, in our DFT code (3 atoms): 105 s on 16 vCPUs (AMD EPYC).", "RPBE single points of the bicrystal and the perfect crystal, in our DFT code (90 atoms): 228 s on 16 vCPUs (AMD EPYC).", "RPBE single point of the cleaved cell, in our DFT code (90 atoms): 253 s on 32 vCPUs (Intel Xeon).", "r²SCAN single points of the bicrystal and the perfect crystal, in our DFT code (180 atoms): 660 s on 32 vCPUs (AMD EPYC)."]}